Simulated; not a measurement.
{"property": "segregation of a dopant, solute or vacancy to a planar fault", "host": "Au", "host_structure": "fcc", "fault": "top of the slip by 1/6[1 1 -2] on (1 1 1)", "guest": "Be on a site of Au", "series": ["Guests on sites of Au at the top of the slip by 1/6[1 1 -2] on (1 1 1) in fcc Au"], "definition": "A segregation energy is that of the cell with the guest at a site, less that with it at the reference, 10.8 Å from the fault's middle. A negative one means that the fault binds the guest. The crystal has slipped by 0.55 of the vector, where its energy is highest, so a negative one lowers the barrier to slip.", "method": "r²SCAN, with plane waves and PAW, in a fixed periodic cell of 108 sites, in which the faults lie 22 Å apart and the guest 10.1 Å from its images. The learned potential PET-MAD, which knows no charge, relaxed 15 starts, with the guest or its neighbours pushed off each site. r²SCAN relaxed every atom, from each ideal site and from a form off it, keeping each start's symmetry, with each atomic plane's centre held sideways. The plane waves faded out smoothly about a cutoff of 420 eV, with Gaussian smearing of 0.2 eV, and energies are taken to zero width. It was relaxed on 4×4×1 k-points, and its energy is on 6×6×2. The DFT code's search for lower electronic states ran on each final structure, on the coarser mesh, and included magnetic ones. PBEsol and RPBE repeated the main sites as single points on r²SCAN's structures, at 330 and 330 eV. The structures were scaled by 0.990 for PBEsol and 1.018 for RPBE, which brings the pure host to that functional's own volume. There is no spin–orbit coupling, and no vibration or temperature. Neighbours are listed out to 3.56 Å, or to 1.22 times the nearest one's distance if that is more.", "known_errors": "These segregation energies haven't been checked against measurements. Wider or longer cells, or denser k-meshes, moved the energies of ten substitutional solutes in nonmagnetic elemental metals by 0.005 eV (5%) on average, and at most by 0.02. Larger cells weren't tried in compounds. A search with three times the starts and no symmetry changed one of 13 cases drawn at random, none of them an interstitial, by over 0.01 eV. That was Ni in TiN, by 0.06, which can leave its site in several directions. A metal's expansion is an estimate, corrected by the finer mesh's stress and a guessed stiffness, and can differ by 0.05 Å from its relaxed structure's.", "doubts": ["Some of these results are doubtful; see the notes after them."], "segregation_energy_on_the_site_nearest_the_fault's_middle_eV": {"r2SCAN": -0.037, "PBEsol": 0.02, "RPBE": -0.049}, "agreement": "The methods disagree on the sign. They span 0.069, or 195% of their mean size.", "sites": [{"height_ang": -1.23, "segregation_energy_eV": {"r2SCAN": -0.037, "PBEsol": 0.02, "RPBE": -0.049}, "r2SCAN": {"without_the_guest": {"neighbours_ang": "2 Au at 2.857, 6 Au at 2.916, 3 Au at 2.924, 1 Au at 3.462", "bader_charge_e": 0.0}, "neighbours_ang": "1 Au at 2.474, 1 Au at 2.484, 1 Au at 2.523, 1 Au at 2.554, 1 Au at 2.566, 1 Au at 2.572, 1 Au at 2.664, 1 Au at 3.015, 1 Au at 3.245, 2 Au at 3.548", "move_off_the_site_ang": 0.64, "bader_charge_e": 1.57, "segregation_on_the_coarser_mesh_eV": -0.049}}, {"height_ang": -3.62, "segregation_energy_eV": {"r2SCAN": -0.018, "PBEsol": -0.008, "RPBE": -0.017}, "r2SCAN": {"without_the_guest": {"neighbours_ang": "9 Au at 2.916, 3 Au at 2.924", "bader_charge_e": 0.0}, "neighbours_ang": "1 Au at 2.377, 2 Au at 2.428, 1 Au at 2.488, 1 Au at 2.638, 1 Au at 2.741, 1 Au at 3.052, 1 Au at 3.117, 1 Au at 3.399, 1 Au at 3.416, 1 Au at 3.479, 1 Au at 3.497, 1 Au at 3.556", "move_off_the_site_ang": 0.77, "bader_charge_e": 1.57, "segregation_on_the_coarser_mesh_eV": -0.025}}, {"height_ang": -6.0, "segregation_energy_eV": {"r2SCAN": 0.002}, "r2SCAN": {"without_the_guest": {"neighbours_ang": "12 Au at 2.916", "bader_charge_e": 0.0}, "neighbours_ang": "1 Au at 2.409, 1 Au at 2.437, 1 Au at 2.458, 1 Au at 2.486, 1 Au at 2.679, 1 Au at 2.791, 1 Au at 2.943, 1 Au at 3.039, 1 Au at 3.391, 2 Au at 3.437, 1 Au at 3.468, 1 Au at 3.482", "move_off_the_site_ang": 0.7, "bader_charge_e": 1.56, "segregation_on_the_coarser_mesh_eV": 0.0}}, {"height_ang": -8.38, "segregation_energy_eV": {"r2SCAN": 0.001}, "r2SCAN": {"without_the_guest": {"neighbours_ang": "12 Au at 2.916", "bader_charge_e": 0.0}, "neighbours_ang": "1 Au at 2.408, 1 Au at 2.424, 1 Au at 2.453, 1 Au at 2.471, 1 Au at 2.683, 1 Au at 2.827, 1 Au at 2.921, 1 Au at 3.050, 1 Au at 3.417, 1 Au at 3.444, 2 Au at 3.456, 1 Au at 3.479", "move_off_the_site_ang": 0.71, "bader_charge_e": 1.56, "segregation_on_the_coarser_mesh_eV": -0.004}}, {"height_ang": -10.76, "role": "the reference", "stands_at_eV": 0.0, "r2SCAN": {"without_the_guest": {"neighbours_ang": "12 Au at 2.917", "bader_charge_e": 0.0}, "neighbours_ang": "1 Au at 2.417, 1 Au at 2.431, 1 Au at 2.460, 1 Au at 2.477, 1 Au at 2.683, 1 Au at 2.817, 1 Au at 2.910, 1 Au at 3.041, 1 Au at 3.414, 1 Au at 3.437, 1 Au at 3.447, 1 Au at 3.468, 1 Au at 3.473", "move_off_the_site_ang": 0.7, "bader_charge_e": 1.56}}], "change_in_the_fault's_energy_for_each_percent_of_those_sites_mJ_per_m2": {"about": "It's an estimate for dilute guests spread at random, with no segregation. One part sums the energies on the 6 atomic planes of Au nearest the fault, and is uncertain by about 0.7, from the reference alone. The other is from the fault's own stress, as each per cent changes the lattice by −0.076%, taken as alike along all axes.", "r2SCAN": -4.2, "its_parts": {"from_the_sites": -2.3, "from_the_lattice": -1.9}}, "relaxation_volume_at_the_reference_from_the_cell's_pressure_r2SCAN_ang3": -4.0, "clean_fault_r2SCAN": {"energy_mJ_per_m2": 76.1, "expansion_along_the_normal_ang": 0.09, "volume_for_each_site_ang3": 17.62}, "perfect_crystal_r2SCAN": {"space_group": "Fm-3m (225)", "unstrained_cell_to_which_the_indices_refer": {"a_ang": 4.124, "b_ang": 4.124, "c_ang": 4.124, "alpha": 90.0, "beta": 90.0, "gamma": 90.0}, "bulk_modulus_at_fixed_shape_and_sites_GPa": 154}, "structures_r2SCAN": {"about": "The atoms are those nearest the guest, in Å from it, with z along the fault's normal.", "cell_ang": [[8.749, -5.051, 0.0], [0.0, 10.103, 0.0], [0.802, 0.463, 21.524]], "at_a_height_of_-1.23_ang": ["Be 0.000 0.000 0.000", "Au -1.484 -1.959 0.288", "Au 1.443 -2.013 0.194", "Au -1.420 -0.256 -2.070", "Au 2.461 0.615 0.301", "Au -2.444 0.701 0.344", "Au 1.419 -0.263 -2.129", "Au 0.760 -0.571 2.488", "Au 0.003 2.249 -2.008", "Au -0.654 1.867 2.573", "Au 1.442 3.228 0.296", "Au -2.115 -0.685 2.765", "Au -0.021 -2.821 -2.173", "Au -1.436 3.281 0.251", "Au 2.254 1.918 2.751", "Au 2.900 2.279 -2.082", "Au -2.908 2.271 -2.095", "Au -0.638 -3.180 2.740", "Au -0.015 -4.416 0.263", "Au -2.948 -2.787 -2.111", "Au 2.936 -2.811 -2.143", "Au 3.710 -0.629 2.669", "Au -0.011 -1.102 -4.512", "Au 2.264 -3.160 2.698", "Au 4.378 -1.913 0.251", "Au -4.331 -0.254 -2.071", "Au -3.583 1.859 2.676", "Au -1.453 1.427 -4.469", "Au 1.447 1.436 -4.479", "Au -0.633 0.210 5.051"], "at_the_reference": ["Be 0.000 0.000 0.000", "Au 1.435 -0.347 -1.913", "Au -1.489 -0.339 -1.892", "Au 1.401 -1.963 0.483", "Au -1.456 -1.944 0.487", "Au -0.030 2.085 -1.688", "Au 2.720 0.542 0.489", "Au -2.815 0.545 0.493", "Au -0.027 -1.139 2.819", "Au 1.415 3.060 0.537", "Au -1.480 3.056 0.536", "Au 1.395 1.337 2.854", "Au -1.459 1.334 2.849", "Au -0.033 -2.896 -1.918", "Au 2.884 2.217 -1.880", "Au -2.948 2.215 -1.879", "Au 2.886 -1.190 2.871", "Au -2.947 -1.191 2.872", "Au -0.032 -1.189 -4.287", "Au 2.891 -2.860 -1.892", "Au -2.951 -2.855 -1.887", "Au -0.033 -4.515 0.501", "Au 1.415 1.353 -4.248", "Au -1.476 1.350 -4.242", "Au -4.400 -0.315 -1.870", "Au 4.341 -1.990 0.492", "Au -0.032 3.870 2.895", "Au 1.432 -3.710 2.865", "Au -1.494 -3.706 2.861", "Au -1.483 4.697 -1.863"]}, "notes_on_the_results": {"doubts": ["The guest lies 0.7 Å off its site at the reference, and not every direction was tried at each site. "]}, "run_times": ["r²SCAN relaxation of the perfect crystal, in the DFT code (1 atoms): 12 s on 8 vCPUs (AMD EPYC).", "r²SCAN single points of the perfect crystal, in the DFT code (9 atoms): 137 s on 8 vCPUs (AMD EPYC).", "r²SCAN relaxations and single points along a slip, in the DFT code, 2 runs (9 atoms): 99 to 1,285 s each on 16 vCPUs (AMD EPYC).", "a search of a guest's sites and forms on the learned potential PET-MAD (108 atoms): 69 s on 16 vCPUs (AMD EPYC).", "r²SCAN runs of the wide cell without a guest, in the DFT code, 2 runs (108 atoms): 130 to 742 s each on 16 vCPUs (AMD EPYC, AMD EPYC 9755).", "r²SCAN relaxation and single point of a guest at one site, in the DFT code, 10 runs (108 atoms): 1,637 to 3,800 s each on 16 vCPUs (AMD EPYC, AMD EPYC 9755, Intel Xeon, Intel Xeon 6975P-C).", "PBEsol search for the perfect crystal's volume, in the DFT code (1 atoms): 5 s on 8 vCPUs (AMD EPYC).", "PBEsol single points on r²SCAN's structures, in the DFT code, 3 runs (108 atoms): 485 to 1,375 s each on 16 vCPUs (AMD EPYC, Intel Xeon).", "RPBE search for the perfect crystal's volume, in the DFT code (1 atoms): 5 s on 8 vCPUs (AMD EPYC).", "RPBE single points on r²SCAN's structures, in the DFT code, 3 runs (108 atoms): 384 to 613 s each on 16 vCPUs (AMD EPYC)."]}